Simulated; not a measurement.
{"film": "amorphous In–Ga oxide (In:Ga = 2:1)", "defect": "one F in place of an O", "series": "F atoms in place of O in amorphous In–Ga oxide (In:Ga = 2:1), from site to site", "method": "Plane-wave PAW DFT in our DFT code, at the one k-point (¼, ¼, ¼) and at the film's own fixed lattice. r²SCAN found the structures, with the middle of a smooth cutoff at 330 eV in the searches and then at 540 eV. HSE06, DD-PBE0 and HISS are single points at those structures, at 510 eV. DD-PBE0 has 1/ε∞ = 0.259 of exact exchange, by the film's calculated ε∞, and HISS is a double range-separated hybrid. An even number of electrons was relaxed without spin, and then tested for a lower magnetic state in r²SCAN, but not in the hybrids. \"HSE06, relaxed\" is no single point, but has each structure converged again in HSE06. At each charge DFT relaxed starting structures about the site. Where a first round of those gave a form of the wanted sort, with an even number of electrons, a learned potential proposed more. The lowest form of that sort was taken, which needn't be the lowest in the cell. Where hops were searched, it then settled, step by step, into any lower minimum that it reaches with its charge kept, either over less than 0.2 eV or, if that minimum is no hop away, by a way no higher than its lowest hop. The film wasn't annealed about it. At +1 it's the ion F⁻ at the chosen O's site, or within 2.5 Å of it. At −1, r²SCAN searched for a form that traps two further electrons on metals, of which one lies within 4.2 Å of that site or of the ion. Where there is none, or the level (+1/−1) lies over the conduction edge, it's a shallow donor as far as this search shows, and any such trap is at most metastable. Its starts had the ion at or beside its site, so that form and level are for an ion that has had no time to diffuse away. Parting into a neutral vacancy and a distant ion is often lower, and is estimated apart, where both were calculated. That adds the vacancy's formation energy to that of the added ion that is its cell's lowest in r²SCAN, with no interaction or barrier. Charge 0 wasn't searched, since all three traps of one electron that we tested gave it to the band in a larger cell. A hop moves the defect by over 1.5 Å, or changes which anions are bonded to each other. It keeps its charge all the way, and in r²SCAN has a barrier back of at least 0.15 eV. Ways on which the charge leaves for a band weren't aimed at, and don't count. A move of under 2.5 Å counts only if the ion both loses a metal and gains one. Changing places with an O was hardly searched. A hop may only cross the void that it's in, and leaving that can take several times as much, so the lowest doesn't show how mobile it is. Its hops were aimed at places between the film's atoms. Most leave its own site vacant, though an O may move in. Those by way of a second vacancy, which may be far lower, weren't searched. A hop's barrier is r²SCAN's highest saddle over the start, with no zero-point energy or correction for images. Where it has several, those within 0.1 eV of that one were tested too, and some lower ones, as where its prefactor is large. Its rate adds the waiting time over any of them that lengthens the wait by a quarter or more in some method. An untested one may still be the slowest. A rate is along that one way, and counts no time in any minimum but the start. A hop's end may fall further. A single hop may be undone, so these aren't the activation energies of diffusion. Climbing-image nudged elastic bands (NEBs) ran towards the likeliest neighbouring minima. A saddle was sought at each hump, and any that converged was relaxed down both sides, until saddles, or NEBs with no hump, joined the two ends, or a few rounds had run. The lowest hops found are given, with each sort of end in turn. Rates are from harmonic transition-state theory with quantum modes and no thermal expansion, times Skodje and Truhlar's tunnelling factor for a parabolic barrier. A prefactor is one saddle's rate divided by exp(−barrier/kT), so it includes the zero-point energy, which the barrier leaves out. Every method's rate has r²SCAN's prefactor, in which any other mode within 15 cm⁻¹ of zero counts as 15. The modes are the whole cell's, at the lower cutoff. Structures and charges are r²SCAN's. A way that was still unjoined after a few rounds of NEBs was dropped, unless those put it under every joined hop, in which case more were run. In, Ga and Zn count as bonded to O, F or N within 2.65, 2.35 and 2.5 Å, and to Cl within 0.35 more. Two anions are bonded within 2.1 Å, or 2.3 with Cl. A metal's count of O leaves out an added O₂. Its bond to O is broken or made if it passes that length by 0.15 Å on both sides.", "film's_making": "The film is modelled by 8 cubic, periodic and stoichiometric cells of 180 atoms, with no surface and no hydrogen of their own. A learned potential cooled each from a melt, at 10 K/ps from 1,900 to 700 K, at no pressure. r²SCAN relaxed the cells to zero pressure, though a cube keeps a shear stress of about 1 GPa, and aged them: it put a vacancy (neutral, and +2) or a proton at each O, or a hydride beside each metal atom, relaxed, undid that and relaxed again, and kept any form that was over 0.04 eV lower with no O–O or metal–metal bond. A wider search can still find lower ones. A sputtered or ALD film isn't made so, and its structure may differ.", "known_errors": "At 14 sites of seven such defects in two compositions, r²SCAN's search was repeated with about twice the starts and paths. Two, of F and Cl in an O's place, found lower starts and hadn't ended. Of the others' 14 lowest barriers, eight stayed within 0.05 eV, and six fell, by 3 to 23%, so a lower hop is often missed. Converged again in cells four times as large, in r²SCAN at the lower cutoff, 13 barriers moved by 0.06 eV (root mean square; 4% of their mean), and one of them by about 20%. Another, which moves 26 atoms, didn't converge there. At the same structures, 94 r²SCAN barriers, none of them O₂'s, differed in VASP by 0.05 eV (root mean square; 4% of their mean), and the oxide ion's by 9%. Against the RPA at the same structures, 131 barriers of F, Cl, N₂ and the oxide ion differed by 8% in r²SCAN, 4% in HSE06, 5% in DD-PBE0 and 14% in HISS (root mean squares, over their mean of 1.3 eV). These defects' prefactors weren't tested, and nor was the harmonic approximation.", "lab_check": "We know of no measured barrier or rate that is surely this defect's, so these values are unchecked.", "cell": {"atoms": "In48 Ga24 O108", "side_Å": 13.19, "film's_density_g/cm³": 6.44}, "site": "cell 3, site 124 (In2Ga), an O that was chosen at random, apart from its cell's others", "charges": [{"charge": "+1", "start": {"it_is": "a fluoride ion", "its_anions": [{"atom": "F", "its_metals_(and_how_many_O_each_has)": "Ga at 2.00 Å (5 O), In at 2.13 Å (4 O), In at 2.46 Å (5 O)", "Bader_charge_e": -0.79}]}, "search": "18 relaxations at neighbouring places, 15 NEBs and 19 saddles, some of which may be the same", "hops": [{"hop": "F moves to another place", "its_move_Å": 2.45, "its_metals": {"kept": "In", "lost": "InGa", "gained": "InGa"}, "from_its_site_at_the_start_and_the_end_Å": [0.1, 2.5], "an_O_ends_within_1_Å_of_where_it_was": true, "saddles_on_the_way": 2, "film's_change": {"furthest_move": "F by 2.45 Å", "move_over_0.5_Å": "1 F, 5 O and 2 In", "bonds_broken": "4 In–O", "bonds_made": "6 In–O"}, "saddle": {"its_unstable_mode_moves_most": "F", "its_anions": [{"atom": "F", "its_metals_(and_how_many_O_each_has)": "In at 2.12 Å (5 O), In at 2.28 Å (6 O)", "Bader_charge_e": -0.8}], "atoms_within_3.5_Å_of_the_moving_F_xyz": "F 0.00 0.00 0.00; In 0.01 2.07 0.45; In -0.34 -0.34 -2.22; O -1.17 1.67 -1.58; O -0.05 -2.33 -1.16; O 1.30 1.29 1.93; Ga 1.35 -0.44 2.35; In -0.24 -2.72 0.97; O -0.38 -1.15 2.68; O 1.81 -2.01 1.44; O -2.24 -1.94 0.88; In -2.20 -0.30 2.19; O -1.77 1.79 2.00; O -2.39 -1.02 -2.07; O 1.44 0.68 -2.92; O 2.00 2.78 -0.12; Ga -2.95 1.45 -1.13", "imaginary_wavenumber_cm⁻¹": 45}, "end": {"it_is": "a fluoride ion", "its_anions": [{"atom": "F", "its_metals_(and_how_many_O_each_has)": "In at 2.18 Å (4 O), In at 2.23 Å (5 O), Ga at 2.26 Å (4 O)", "Bader_charge_e": -0.81}]}, "end_over_the_start_eV": {"r²SCAN": 0.71, "HSE06": 0.72, "DD-PBE0": 0.71, "HISS": 0.66, "HSE06, relaxed": 0.73}, "barrier_eV": {"r²SCAN": 1.19, "HSE06": 1.36, "DD-PBE0": 1.37, "HISS": 1.53, "HSE06, relaxed": 1.36}, "barrier's_range_across_methods": {"eV": 0.35, "percent_of_their_mean": 25}, "zero-point_change_eV": -0.04, "rates": {"100 °C": {"prefactor_THz": 71.0, "log10_of_the_rate_per_second": {"r²SCAN": -2.2, "HSE06": -4.5, "DD-PBE0": -4.6, "HISS": -6.9, "HSE06, relaxed": -4.6}, "range_in_decades": 4.7}, "250 °C": {"prefactor_THz": 65.0, "log10_of_the_rate_per_second": {"r²SCAN": 2.4, "HSE06": 0.7, "DD-PBE0": 0.7, "HISS": -1.0, "HSE06, relaxed": 0.7}, "range_in_decades": 3.3}, "400 °C": {"prefactor_THz": 62.0, "log10_of_the_rate_per_second": {"r²SCAN": 4.9, "HSE06": 3.6, "DD-PBE0": 3.6, "HISS": 2.3, "HSE06, relaxed": 3.6}, "range_in_decades": 2.6}}}], "barriers_of_the_other_hops_that_were_found,_in_r²SCAN_at_the_lower_cutoff_eV": [1.86, 1.96, 2.0, 3.85], "notes": ["r²SCAN's search also met a minimum 0.30 eV under the start, with the defect 3.4 Å away and 8 of the atoms moved by over 0.5 Å."]}], "note_on_the_runs": "A run of rough relaxations has up to four, with the time of all and the steps of the longest.", "run_times": ["rough r²SCAN relaxations of a search, in our DFT code, 5 runs (180 atoms): 760 to 2,172 s each on 4 vCPUs (AMD EPYC, Intel Xeon).", "rough r²SCAN bands, with their saddles and descents, in our DFT code, 15 runs (180 atoms): 479 to 9,422 s each on 4 vCPUs (AMD EPYC, Intel Xeon).", "r²SCAN saddle search and single point, in our DFT code (180 atoms): 263 s on 8 vCPUs (AMD EPYC).", "single points in HSE06, DD-PBE0, HISS, with the search for lower states, in our DFT code, 2 runs (180 atoms): 46 to 48 s each on one H100.", "HSE06 saddle search and single point, in our DFT code (180 atoms): 35 s on one H100.", "r²SCAN relaxation and single point, in our DFT code (180 atoms): 788 s on 8 vCPUs (Intel Xeon).", "HSE06 relaxation and single point, in our DFT code (180 atoms): 27 s on one H100.", "the whole cell's rough r²SCAN force constants, by finite differences, in our DFT code, 2 runs (180 atoms): 242 to 254 s each on one H100."]}